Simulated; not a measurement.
{"formula": "BaSr9", "space_group": "P4/mmm", "property": "a calculation that gave no result", "of": {"calculation": "relaxation and ground state"}, "method": {"name": "r²SCAN", "program": "dft"}, "structure": {"cell": {"a": 4.849, "c": 23.988}, "sites": [["Ba", "1a", 0, 0, 0], ["Sr", "1d", 0.5, 0.5, 0.5], ["Sr", "2g", 0, 0, 0.2027], ["Sr", "2g", 0, 0, 0.401], ["Sr", "2h", 0.5, 0.5, 0.1049], ["Sr", "2h", 0.5, 0.5, 0.3016]], "relaxed_in": null, "starting_structure": "a guess, made by putting other elements into another crystal's structure, and relaxing or resizing it with learned potentials"}, "notes_on_the_results": {"notes": ["The electrons settled in another state when the bands were calculated."]}, "run_times": {"relaxation_and_ground_state": ["The learned potential PET-MAD, first guess at the structure, which DFT may not use (10 atoms): 18 s on 4 vCPUs (AMD EPYC).", "r²SCAN single point, 8 runs (10 atoms): from 11 s (50 k-points, light settings) to 2.8 min (50 k-points, spin-polarised, light settings) on 4 vCPUs (AMD EPYC), summing to 7.3 min.", "r²SCAN single point, 2 runs (20 atoms, 32 k-points, spin-polarised, light settings): 14 to 46 s each on 16 vCPUs (AMD EPYC).", "r²SCAN relaxation, 6 runs: from 10 s (10 atoms, 196 k-points, 2 steps) to 2.3 min (20 atoms, 36 k-points, spin-polarised, 7 steps) on 16 vCPUs (AMD EPYC), summing to 6.7 min.", "r²SCAN single point with band energies, 3 runs (10 atoms, bands at 62 k-points): from 16 s (196 k-points) to 2.5 min (196 k-points, spin-polarised) on 16 vCPUs (AMD EPYC), summing to 3.0 min.", "r²SCAN single point with band energies, 2 runs (10 atoms, 196 k-points, bands at 62 k-points): 24 to 50 s each on 16 vCPUs (AMD EPYC).", "Together these used 3.7 vCPU-hours."]}}